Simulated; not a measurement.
{"material": "Pm-3n Nb₃Ge(111) on P-3m1 Ho₂O₂Se(0001)", "family": "metals on semiconductors and insulators", "design": {"substrate": "Ho2O2Se", "film": "Nb3Ge", "fit": 1}, "method": "One abrupt interface between two stoichiometric slabs in vacuum, at 0 K, with the film strained to the substrate. Indices are on the axes of each space group's standard setting. Each crystal was relaxed beforehand in r²SCAN+rVV10 in VASP. The learned potential PET-MAD ranked its faces and endings, and with D3 chose the arrangement, and but for magnetic metals and some other magnets set the film's thinning and inner displacements and each slab's far face, which DFT holds as they are. r²SCAN+rVV10 in our DFT code (PAW, 480 eV, dipole correction) relaxed up to 6 Å on each side of the interface, and the same atoms of each slab alone, for up to three pairs of endings. The values are those of the pair with the highest work of separation less the cost of its two cuts, which is the potential's less what the bare slabs gain in DFT. Band edges are those of the unstrained bulk crystals in HSE06, plus any spin–orbit shift from r²SCAN in VASP, lined up by the atoms' potentials in each slab's middle, and followed to the interface along any field there.", "check_against_measurements": {"summary": "The barriers were compared with published measurements on 249 pairs, whatever face was measured and with a pair's two barriers related by its measured gap, and were 0.45 eV off for electrons and 0.53 for holes (root mean square), with the largest misses on wide gaps. Their differences between two substrates under one metal beat predicting none, though for electrons only narrowly without the gaps of over 5 eV, but those between two metals on one substrate didn't: they were 0.44 eV off against 0.38, though 70% of those measured at 0.2 eV or more had the right sign. The works were compared with those of 62 pairs, mostly from liquid drops on ceramics or glass and then raised by 28% (the median by which the solid metals' calculated surface energies exceed their liquids' measured surface tensions), and were 0.76 J/m² too high on average, most of all on nitrides, SiC and diamond, and their differences were worse than predicting none (1.04 against 0.54 J/m²). The dipole is unchecked. Where two metals' barriers were calculated to differ by 0.65 eV or more, the measured difference was typically a third of that, so a ranking of metals is the calculation's, and may not hold in real contacts. The 25 electron barriers that were calculated at 0.6 eV or less, with 1.5 eV or more for holes, were 0.5 eV too low on average. About a fifth of the library was added after this comparison: most of its magnets, ordered alloys and semimetals, every crystal of over 24 atoms, and those with Pr, Nd or a noble gas. Eleven electron barriers with those metals, seven of them Cr's, were then 0.77 eV off, or 0.43 without Cr on BN, which was 2.2 eV too low. Three more were stopped unfinished.", "properties": {"electron barrier": {"bar": "missed, with an error in a change of substrate of 0.63 eV, against a bar of 0.40 and 1.31 for predicting no change", "least_change_taken_as_resolved": "0.65 eV"}, "hole barrier": {"bar": "missed, with an error in a change of substrate of 0.80 eV, against a bar of 0.40 and 1.71 for predicting no change", "least_change_taken_as_resolved": "0.8 eV"}}, "failed": {"a barrier's change between two metals on one substrate": "an error of 0.44 eV, against a bar of 0.40 and 0.38 for predicting no change", "work of separation": "an error in a change of 1.04 J/m², against a bar of 0.45 and 0.54 for predicting no change"}}, "known_limit": "Against measurements of liquid metals on crystals with a gap, this method's works of separation did worse than predicting no change. They are those of ideal, clean faces, and can be many times the measured ones, above all on diamond, SiC and nitrides. Where our DFT code holds a lanthanide's 4f shell in the core, it uses pslibrary's PAW files with an added f projector. That projector was set by agreement with VASP, so a repeat in VASP isn't wholly independent.", "warnings": ["The 4f electrons of Ho are held in the core, as for a trivalent atom, by pslibrary's PAW files with an added f projector that was set by agreement with VASP.", "Nothing tests how far the two crystals would react in time, or whether this interface could be grown. Other faces, endings or oxygen contents can give very different values."], "substrate": {"formula": "Ho2O2Se", "space_group": "P-3m1", "lattice_lengths_A": [3.79, 3.79, 6.744], "face": "(0001)", "cells_in_the_ending": 1, "outer_planes_before_relaxing": "O, Ho at 0.6 Å, Se at 2.5 Å", "on_the_relaxed_bare_face": "each element's outermost atom lies at a depth of 0.0 Å for O, 0.6 Å for Ho and 2.5 Å for Se", "hse06_gap_eV": 2.96, "r2scan_rvv10_gap_without_spin_orbit_coupling_eV": 2.48, "spin_orbit_coupling_included": true, "bare_ionisation_energy_eV": 4.87, "bare_electron_affinity_eV": 1.91}, "film": {"formula": "Nb3Ge", "space_group": "Pm-3n", "lattice_lengths_A": [5.134, 5.134, 5.134], "face": "(111)", "cells_in_the_ending": 1, "outer_planes_before_relaxing": "Nb₃, Ge at 0.7 Å, Nb₃ at 1.5 Å, Ge at 2.2 Å", "on_the_relaxed_bare_face": "each element's outermost atom lies at a depth of 0.0 Å for Nb and 0.6 Å for Ge", "note": "The lattice lengths are the unstrained crystal's, and the bare levels the strained film's.", "bare_work_function_eV": 3.7}, "fit": "1 cell of Nb₃Ge(111) on 4 of Ho₂O₂Se(0001), with [01-1] along [11-20], in 49.8 Å² and 92 atoms; the film is strained by +4.4% and +4.4% in the plane and −3.5% along its normal", "values": {"electron_barrier_eV": 1.06, "hole_barrier_eV": 1.9, "work_of_separation_J_per_m2": 1.95, "shortest_distance_across_A": 2.09, "interface_dipole_eV": 0.73}, "standard_errors": {"work_of_separation_J_per_m2": 0.01, "electron_barrier_eV": 0.11, "hole_barrier_eV": 0.11, "interface_dipole_eV": 0.31, "shortest_distance_across_A": 0.08}, "definitions": {"electron_barrier_eV": "The substrate's conduction edge less the Fermi level.", "hole_barrier_eV": "The Fermi level less the substrate's valence edge.", "work_of_separation_J_per_m2": "The energy to part the interface into two relaxed slabs, with the film still strained.", "shortest_distance_across_A": "The shortest distance between an atom of the substrate and one of the film.", "interface_dipole_eV": "How far joining raises the film's levels against the substrate's, from where a common vacuum level puts them.", "standard_errors": "Rough allowances for tied endings, a field in a slab, charge in r²SCAN's bands or a semimetal's gap on the k-mesh. They aren't statistical, and leave out the method's own error."}, "search": ["the learned potential PET-MAD, with D3's dispersion, relaxed 32 placings of 2 pairs of endings, and has a work of separation of 2.04 J/m² for this one", "Ho₂O₂Se ends, before relaxing and in one cell of its face, in O, Ho at 0.6 Å, Se at 2.5 Å", "Nb₃Ge ends, before relaxing and in one cell of its face, in Nb₃, Ge at 0.7 Å, Nb₃ at 1.5 Å, Ge at 2.2 Å", "the potential has no spin, and was given Y in place of Ho"], "other_endings": ["in the same DFT with Nb₃Ge ending in Ge, Nb₃ at 0.7 Å, Ge at 1.5 Å, Nb₃ at 2.2 Å, which ranks 0.04 J/m² behind: electron barrier 0.84 eV, hole barrier 2.12 eV, dipole +1.35 eV and work of separation 1.92 J/m², with a bare work function of 4.10 eV for Nb₃Ge and Ge–O nearest across (its joined cell's furthest atom, of Nb, moved 0.56 Å)", "another pair of endings ties with the first, in this ranking or in the potential's alone, so its values could have come first"], "bonding": "shortest distance across 2.09 Å (Nb–O, the film's atom first); contacts within 1.17 times their covalent radii and 0.7 Å of both atoms' shortest: Nb–O 6.0 per nm² at 2.09 Å, Ge–Ho 2.0 per nm² at 3.22 Å", "structure": {"cell_A": [[7.579, 0.0, 0.0], [-3.79, 6.564, 0.0], [0.0, 0.0, 44.8]], "symbols": "O Ho Se Ho O O Ho Se Ho O O Ho Se Ho O O Ho Se Ho O O Ho Se Ho O O Ho Se Ho O O Ho Se Ho O O Ho Se Ho O O Ho Se Ho O O Ho Se Ho O O Ho Se Ho O O Ho Se Ho O Ge Nb Nb Nb Ge Nb Nb Nb Ge Nb Nb Nb Ge Nb Nb Nb Ge Nb Nb Nb Ge Nb Nb Nb Ge Nb Nb Nb Ge Nb Nb Nb", "substrate_atoms": 60, "positions_from_the_learned_potential_A": [[-0.0, 2.19, 6.82], [1.89, 1.09, 7.4], [-0.0, 0.0, 9.4], [-0.0, 2.19, 11.4], [1.89, 1.09, 11.98], [-0.0, 2.19, 13.67], [1.89, 1.09, 14.23], [0.0, 0.0, 16.2], [-0.0, 2.19, 18.16], [1.89, 1.09, 18.72], [-0.0, 2.19, 20.42], [1.89, 1.09, 20.97], [-0.02, 0.05, 22.99], [-0.0, 2.19, 25.08], [1.94, 1.21, 25.57], [-1.89, 5.47, 6.82], [-0.0, 4.37, 7.4], [-1.9, 3.28, 9.4], [-1.9, 5.47, 11.4], [-0.0, 4.38, 11.98], [-1.89, 5.47, 13.67], [-0.0, 4.38, 14.23], [5.68, 3.28, 16.2], [-1.89, 5.47, 18.16], [-0.0, 4.38, 18.72], [-1.89, 5.47, 20.42], [0.0, 4.38, 20.96], [-1.84, 3.28, 22.99], [-2.0, 5.52, 24.89], [-0.13, 4.36, 25.57], [3.79, 2.19, 6.82], [5.68, 1.09, 7.4], [3.79, 0.0, 9.4], [3.79, 2.19, 11.4], [5.68, 1.09, 11.98], [3.79, 2.19, 13.67], [5.68, 1.09, 14.23], [3.79, 0.0, 16.2], [3.79, 2.19, 18.16], [5.68, 1.09, 18.72], [3.79, 2.19, 20.42], [5.68, 1.1, 20.96], [3.79, 0.0, 22.99], [3.88, 2.24, 24.89], [5.76, 0.99, 25.56], [1.89, 5.47, 6.82], [3.79, 4.37, 7.4], [1.89, 3.28, 9.4], [1.89, 5.47, 11.4], [3.79, 4.38, 11.98], [1.89, 5.47, 13.67], [3.79, 4.38, 14.23], [1.89, 3.28, 16.2], [1.89, 5.47, 18.16], [3.79, 4.38, 18.72], [1.89, 5.47, 20.42], [3.79, 4.38, 20.97], [1.86, 3.24, 22.99], [1.9, 5.36, 24.89], [3.79, 4.37, 25.37], [3.8, 0.0, 37.98], [1.95, 4.22, 37.35], [4.87, 2.84, 37.36], [-2.98, 6.07, 37.35], [0.02, 2.19, 36.6], [1.95, 6.47, 36.11], [2.91, 1.73, 36.11], [-1.04, 4.93, 36.11], [3.81, 4.38, 35.26], [5.62, 2.18, 34.68], [1.01, 0.48, 34.68], [0.99, 3.9, 34.67], [0.02, 6.56, 33.93], [-1.84, 4.4, 33.21], [2.81, 6.03, 33.2], [2.86, 2.69, 33.21], [0.02, 2.19, 32.49], [1.88, 0.0, 31.77], [0.98, 4.89, 31.77], [4.77, 1.67, 31.77], [3.8, 4.37, 31.11], [1.94, 2.22, 30.33], [-0.97, 3.84, 30.34], [6.66, 0.5, 30.33], [3.8, 0.0, 29.76], [1.95, 4.57, 28.92], [4.59, 2.68, 28.91], [-2.68, 5.89, 28.91], [0.0, 2.2, 28.36], [5.39, 0.53, 27.54], [2.54, 1.11, 27.55], [-0.33, 4.92, 27.55]], "relaxed_positions_A": [[0.0, 2.19, 6.82], [1.89, 1.09, 7.4], [-0.0, 0.0, 9.4], [-0.0, 2.19, 11.4], [1.89, 1.09, 11.98], [0.0, 2.19, 13.67], [1.89, 1.09, 14.23], [0.0, 0.0, 16.2], [0.0, 2.19, 18.16], [1.89, 1.09, 18.72], [0.0, 2.19, 20.42], [1.89, 1.09, 20.97], [-0.02, 0.04, 22.93], [0.0, 2.19, 25.05], [1.95, 1.24, 25.48], [-1.89, 5.47, 6.82], [-0.0, 4.37, 7.4], [-1.9, 3.28, 9.4], [-1.9, 5.47, 11.4], [0.0, 4.38, 11.98], [-1.89, 5.47, 13.67], [0.0, 4.38, 14.23], [5.68, 3.28, 16.2], [-1.89, 5.47, 18.16], [0.0, 4.38, 18.72], [-1.89, 5.47, 20.42], [0.0, 4.38, 20.97], [-1.85, 3.28, 22.93], [-1.99, 5.53, 24.85], [-0.15, 4.35, 25.48], [3.79, 2.19, 6.82], [5.68, 1.09, 7.4], [3.79, 0.0, 9.4], [3.79, 2.19, 11.4], [5.68, 1.09, 11.98], [3.79, 2.19, 13.67], [5.68, 1.09, 14.23], [3.79, 0.0, 16.2], [3.79, 2.19, 18.16], [5.68, 1.09, 18.72], [3.79, 2.19, 20.42], [5.68, 1.1, 20.97], [3.79, 0.0, 22.95], [3.89, 2.25, 24.85], [5.78, 0.98, 25.48], [1.89, 5.47, 6.82], [3.79, 4.37, 7.4], [1.89, 3.28, 9.4], [1.89, 5.47, 11.4], [3.79, 4.38, 11.98], [1.89, 5.47, 13.67], [3.79, 4.38, 14.23], [1.89, 3.28, 16.2], [1.89, 5.47, 18.16], [3.79, 4.38, 18.72], [1.89, 5.47, 20.42], [3.79, 4.38, 20.98], [1.87, 3.24, 22.93], [1.9, 5.36, 24.85], [3.79, 4.38, 25.28], [3.79, 0.01, 37.87], [1.94, 4.22, 37.25], [4.86, 2.84, 37.25], [-2.99, 6.07, 37.25], [0.01, 2.19, 36.49], [1.94, 6.47, 36.01], [2.9, 1.73, 36.0], [-1.05, 4.93, 36.0], [3.8, 4.38, 35.16], [5.61, 2.18, 34.57], [0.99, 0.48, 34.57], [0.98, 3.9, 34.57], [0.01, 6.56, 33.82], [-1.85, 4.4, 33.1], [2.8, 6.03, 33.1], [2.85, 2.69, 33.1], [0.01, 2.19, 32.39], [1.84, 0.01, 31.65], [0.97, 4.86, 31.65], [4.78, 1.68, 31.65], [3.79, 4.38, 31.03], [1.96, 2.23, 30.23], [-1.01, 3.86, 30.23], [6.64, 0.48, 30.23], [3.79, -0.0, 29.69], [1.92, 4.61, 28.86], [4.53, 2.64, 28.86], [-2.65, 5.88, 28.85], [0.0, 2.19, 28.27], [5.4, 0.53, 27.48], [2.53, 1.14, 27.48], [-0.35, 4.9, 27.48]], "largest_force_eV_per_A": 0.068}, "run_times": ["structure search with the learned potential PET-MAD and D3 (92 atoms): 241 s on 16 vCPUs (AMD EPYC).", "r²SCAN+rVV10 potentials and edges of a bulk crystal in our DFT code (5 atoms): 5 s on 16 vCPUs (AMD EPYC).", "HSE06 band edges of a bulk crystal in our DFT code (5 atoms): 34 s on 16 vCPUs (AMD EPYC).", "r²SCAN+rVV10 relaxation of a slab in our DFT code, 5 runs (32 to 92 atoms): 102 to 1,112 s each on 16 vCPUs (AMD EPYC, Intel Xeon).", "r²SCAN+rVV10 single point of a slab in our DFT code, 5 runs (32 to 92 atoms): 33 to 784 s each on 16 vCPUs (AMD EPYC, Intel Xeon)."]}